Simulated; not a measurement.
{"material": "Fm-3m CdO(100) on R-3m RbSmO₂(10-14)", "family": "junctions of semiconductors and insulators", "design": {"substrate": "RbSmO2", "film": "CdO", "fit": 1}, "method": "One abrupt interface between two stoichiometric slabs in vacuum, at 0 K, with the film strained to the substrate. Indices are on the axes of each space group's standard setting. Each crystal was relaxed beforehand in r²SCAN+rVV10 in VASP. The learned potential PET-MAD ranked its faces and endings, and with D3 chose the arrangement, and but for magnetic metals and some other magnets set the film's thinning and inner displacements and each slab's far face, which DFT holds as they are. r²SCAN+rVV10 in our DFT code (PAW, 480 eV, dipole correction) relaxed up to 6 Å on each side of the interface, and the same atoms of each slab alone, for up to three pairs of endings. The values are those of the pair with the highest work of separation less the cost of its two cuts, which is the potential's less what the bare slabs gain in DFT. Band edges are those of the unstrained bulk crystals in HSE06, plus any spin–orbit shift from r²SCAN in VASP, lined up by the atoms' potentials in each slab's middle, and followed to the interface along any field there.", "check_against_measurements": {"summary": "The valence offsets were compared with published measurements on 103 pairs, whatever face was measured, and the conduction offsets on 40, many of them derived from measured gaps. They were 0.91 and 0.93 eV off (root mean square). Half of the valence offsets were within 0.38 eV, but 19 missed by over 1 eV, and the worst by 3.9 eV. Sorted afterwards, those with a face that is said to be made neutral by a partly filled plane, or with a warning of a field, did no better than predicting no change, and those with a gap of over 6 eV were about 1.2 eV off. The work and the dipole are unchecked. About a fifth of the library was added after this comparison: most of its magnets, ordered alloys and semimetals, every crystal of over 24 atoms, and those with Pr, Nd or a noble gas.", "properties": {"valence offset": {"bar": "missed, with a mean error in a change of 0.92 eV, against a bar of 0.35 and 1.76 for predicting no change", "least_change_taken_as_resolved": "0.95 eV"}, "conduction offset": {"bar": "missed, with a mean error in a change of 0.70 eV, against a bar of 0.35 and 1.42 for predicting no change", "least_change_taken_as_resolved": "0.95 eV"}}}, "known_limit": "Where our DFT code holds a lanthanide's 4f shell in the core, it uses pslibrary's PAW files with an added f projector. That projector was set by agreement with VASP, so a repeat in VASP isn't wholly independent. Our DFT code often warns that a k-mesh, which is shifted off Γ, lacks the crystal's symmetry. For 107 bulk crystals with that warning, the HSE06 gaps were within 0.1 eV of VASP's. Its effect on the slabs is untested.", "warnings": ["The 4f electrons of Sm are held in the core, as for a trivalent atom, by pslibrary's PAW files with an added f projector that was set by agreement with VASP.", "Nothing tests how far the two crystals would react in time, or whether this interface could be grown. Other faces, endings or oxygen contents can give very different values."], "caution": "Some of these results are doubtful; see the notes after them.", "substrate": {"formula": "RbSmO2", "space_group": "R-3m", "lattice_lengths_A": [3.572, 3.572, 19.51], "face": "(10-14)", "cells_in_the_ending": 1, "outer_planes_before_relaxing": "RbSmO, O at 0.5 Å, RbSmO at 2.8 Å", "on_the_relaxed_bare_face": "each element's outermost atom lies at a depth of 0.0 Å for Rb, 0.2 Å for O and 0.4 Å for Sm", "hse06_gap_eV": 4.88, "r2scan_rvv10_gap_without_spin_orbit_coupling_eV": 3.89, "spin_orbit_coupling_included": true, "bare_ionisation_energy_eV": 4.71, "bare_electron_affinity_eV": -0.17}, "film": {"formula": "CdO", "space_group": "Fm-3m", "lattice_lengths_A": [4.706, 4.706, 4.706], "face": "(100)", "cells_in_the_ending": 1, "outer_planes_before_relaxing": "CdO, CdO at 2.4 Å", "on_the_relaxed_bare_face": "each element's outermost atom lies at a depth of 0.0 Å for O and 0.0 Å for Cd", "note": "The lattice lengths are the unstrained crystal's, and the bare levels the strained film's.", "hse06_gap_eV": 0.88, "r2scan_rvv10_gap_without_spin_orbit_coupling_eV": 0.06, "spin_orbit_coupling_included": true, "bare_ionisation_energy_eV": 5.73, "bare_electron_affinity_eV": 4.85}, "fit": "5 cells of CdO(100) on 2 of RbSmO₂(10-14), with [031] along [1-210], in 55.0 Å² and 156 atoms; the film is strained by +3.5% and −4.0% in the plane and +0.7% along its normal", "values": {"valence_offset_eV": 0.38, "conduction_offset_eV": -3.62, "work_of_separation_J_per_m2": 0.81, "shortest_distance_across_A": 2.32, "interface_dipole_eV": 1.4, "alignment": "straddling (type I), with the lower conduction edge in CdO and the higher valence edge in CdO"}, "standard_errors": {}, "definitions": {"valence_offset_eV": "The film's valence edge less the substrate's.", "conduction_offset_eV": "The film's conduction edge less the substrate's.", "work_of_separation_J_per_m2": "The energy to part the interface into two relaxed slabs, with the film still strained.", "shortest_distance_across_A": "The shortest distance between an atom of the substrate and one of the film.", "interface_dipole_eV": "How far joining raises the film's levels against the substrate's, from where a common vacuum level puts them."}, "search": ["the learned potential PET-MAD, with D3's dispersion, relaxed 32 placings, and has a work of separation of 0.86 J/m² for this one", "RbSmO₂ ends, before relaxing and in one cell of its face, in RbSmO, O at 0.5 Å, RbSmO at 2.8 Å", "CdO ends, before relaxing and in one cell of its face, in CdO, CdO at 2.4 Å", "the potential has no spin, and was given Y in place of Sm"], "other_endings": [], "bonding": "shortest distance across 2.32 Å (Cd–O, the film's atom first); contacts within 1.17 times their covalent radii and 0.7 Å of both atoms' shortest: Cd–O 1.8 per nm² at 2.32 Å, O–Sm 3.6 per nm² at 2.56–2.87 Å, Cd–Rb 5.5 per nm² at 3.02–3.71 Å, O–Rb 7.3 per nm² at 3.11–3.32 Å, Cd–Sm 1.8 per nm² at 3.33 Å", "structure": {"cell_A": [[7.144, 0.0, 0.0], [0.0, 7.701, 0.0], [0.0, 0.0, 53.76]], "symbols": "O Rb Sm O O Rb Sm O O Rb Sm O O Rb Sm O O Rb Sm O O Rb Sm O O Rb Sm O O Rb Sm O O Rb Sm O O Rb Sm O O Rb Sm O O Rb Sm O O Rb Sm O O Rb Sm O Cd O Cd O Cd O Cd O Cd O Cd O Cd O Cd O Cd O Cd O Cd O Cd O Cd O Cd O Cd O Cd O Cd O Cd O Cd O Cd O Cd O Cd O Cd O Cd O Cd O Cd O Cd O Cd O Cd O Cd O Cd O Cd O Cd O Cd O Cd O Cd O Cd O Cd O Cd O Cd O Cd O Cd O Cd O Cd O Cd O Cd O Cd O Cd O Cd O Cd O", "substrate_atoms": 56, "positions_from_the_learned_potential_A": [[1.78, 0.28, 7.31], [0.01, 5.52, 7.06], [7.14, 1.64, 7.55], [1.79, 3.22, 7.66], [7.14, 1.85, 9.71], [1.79, 7.12, 9.93], [1.78, 3.37, 9.91], [7.14, 4.83, 10.2], [1.79, 3.38, 12.23], [0.0, 1.07, 12.47], [0.0, 4.92, 12.47], [1.79, 6.47, 12.71], [3.57, 5.03, 14.84], [1.79, 2.73, 15.08], [1.79, 6.58, 15.08], [0.0, 0.43, 15.32], [1.79, 6.69, 17.45], [0.0, 4.39, 17.69], [0.0, 0.54, 17.69], [1.79, 2.08, 17.93], [3.57, 0.62, 19.94], [1.79, 5.96, 20.29], [1.78, 2.13, 20.24], [7.12, 3.66, 20.48], [1.75, 2.2, 22.43], [7.11, 0.07, 22.82], [7.13, 3.8, 22.75], [1.81, 5.01, 22.93], [5.35, 0.28, 7.31], [3.58, 5.52, 7.06], [3.57, 1.64, 7.55], [5.36, 3.22, 7.66], [3.57, 1.85, 9.71], [5.36, 7.12, 9.93], [5.36, 3.37, 9.91], [3.57, 4.83, 10.2], [5.36, 3.38, 12.23], [3.57, 1.07, 12.47], [3.57, 4.92, 12.47], [5.36, 6.47, 12.71], [7.14, 5.03, 14.84], [5.36, 2.73, 15.08], [5.36, 6.58, 15.08], [3.57, 0.43, 15.32], [5.36, 6.69, 17.45], [3.57, 4.39, 17.69], [3.57, 0.54, 17.69], [5.36, 2.08, 17.93], [7.14, 0.63, 19.94], [5.34, 5.98, 20.29], [5.36, 2.13, 20.24], [3.59, 3.56, 20.48], [5.44, 2.21, 22.5], [3.5, 7.45, 22.83], [3.57, 3.58, 22.78], [5.22, 5.16, 22.96], [1.1, 1.54, 46.7], [1.82, 3.86, 46.7], [1.82, 3.85, 44.36], [1.11, 1.54, 44.35], [1.1, 1.55, 42.02], [1.82, 3.86, 42.02], [1.82, 3.86, 39.65], [1.1, 1.55, 39.65], [1.1, 1.55, 37.28], [1.82, 3.86, 37.28], [1.82, 3.86, 34.91], [1.1, 1.55, 34.91], [1.1, 1.55, 32.54], [1.82, 3.86, 32.54], [1.82, 3.86, 30.17], [1.1, 1.55, 30.17], [1.07, 1.57, 27.83], [1.83, 3.86, 27.77], [1.87, 4.04, 25.43], [1.01, 1.4, 25.52], [2.53, 6.17, 46.7], [3.25, 0.78, 46.7], [3.25, 0.77, 44.36], [2.53, 6.16, 44.35], [2.53, 6.17, 42.02], [3.25, 0.77, 42.02], [3.25, 0.77, 39.65], [2.53, 6.17, 39.65], [2.53, 6.17, 37.28], [3.25, 0.77, 37.28], [3.25, 0.77, 34.91], [2.53, 6.17, 34.91], [2.53, 6.17, 32.54], [3.25, 0.77, 32.54], [3.25, 0.77, 30.17], [2.53, 6.17, 30.17], [2.59, 6.17, 27.86], [3.26, 0.84, 27.88], [3.19, 0.88, 25.64], [2.61, 6.32, 25.58], [5.39, 0.0, 46.7], [6.1, 2.32, 46.7], [6.11, 2.31, 44.36], [5.39, 0.0, 44.35], [5.39, 0.0, 42.02], [6.11, 2.32, 42.02], [6.11, 2.32, 39.65], [5.39, 0.0, 39.65], [5.39, 0.0, 37.28], [6.11, 2.32, 37.28], [6.11, 2.32, 34.91], [5.39, 0.0, 34.91], [5.39, 0.0, 32.54], [6.11, 2.32, 32.54], [6.11, 2.32, 30.17], [5.39, 0.0, 30.17], [5.38, 7.68, 27.83], [6.05, 2.31, 27.78], [6.05, 2.24, 25.45], [5.4, 0.01, 25.44], [6.82, 4.62, 46.7], [0.39, 6.94, 46.7], [0.39, 6.93, 44.36], [6.82, 4.62, 44.35], [6.82, 4.63, 42.02], [0.39, 6.94, 42.02], [0.39, 6.94, 39.65], [6.82, 4.63, 39.65], [6.82, 4.63, 37.28], [0.39, 6.94, 37.28], [0.39, 6.94, 34.91], [6.82, 4.63, 34.91], [6.82, 4.63, 32.54], [0.39, 6.94, 32.54], [0.39, 6.94, 30.17], [6.82, 4.63, 30.17], [6.82, 4.58, 27.81], [0.38, 6.88, 27.88], [0.43, 6.88, 25.66], [6.87, 4.42, 25.32], [3.96, 3.08, 46.7], [4.67, 5.4, 46.7], [4.68, 5.39, 44.36], [3.96, 3.08, 44.35], [3.96, 3.09, 42.02], [4.68, 5.4, 42.02], [4.68, 5.4, 39.65], [3.96, 3.09, 39.65], [3.96, 3.09, 37.28], [4.68, 5.4, 37.28], [4.68, 5.4, 34.91], [3.96, 3.09, 34.91], [3.96, 3.09, 32.54], [4.68, 5.4, 32.54], [4.68, 5.4, 30.17], [3.96, 3.09, 30.17], [3.96, 3.13, 27.83], [4.72, 5.36, 27.7], [4.78, 5.46, 25.24], [3.84, 3.06, 25.14]], "relaxed_positions_A": [[1.78, 0.28, 7.31], [0.01, 5.52, 7.06], [7.14, 1.64, 7.55], [1.79, 3.22, 7.66], [7.14, 1.85, 9.71], [1.79, 7.12, 9.93], [1.78, 3.37, 9.91], [7.14, 4.83, 10.2], [1.79, 3.38, 12.23], [0.0, 1.07, 12.47], [0.0, 4.92, 12.47], [1.79, 6.47, 12.71], [3.57, 5.03, 14.84], [1.79, 2.73, 15.08], [1.79, 6.58, 15.08], [0.0, 0.43, 15.32], [1.79, 6.69, 17.45], [0.0, 4.39, 17.69], [0.0, 0.54, 17.69], [1.79, 2.08, 17.93], [3.57, 0.66, 20.07], [1.8, 6.06, 20.35], [1.78, 2.2, 20.3], [7.13, 3.81, 20.57], [1.74, 2.3, 22.58], [7.1, 0.17, 22.96], [7.13, 3.93, 22.86], [1.83, 5.19, 23.22], [5.35, 0.28, 7.31], [3.58, 5.52, 7.06], [3.57, 1.64, 7.55], [5.36, 3.22, 7.66], [3.57, 1.85, 9.71], [5.36, 7.12, 9.93], [5.36, 3.37, 9.91], [3.57, 4.83, 10.2], [5.36, 3.38, 12.23], [3.57, 1.07, 12.47], [3.57, 4.92, 12.47], [5.36, 6.47, 12.71], [7.14, 5.03, 14.84], [5.36, 2.73, 15.08], [5.36, 6.58, 15.08], [3.57, 0.43, 15.32], [5.36, 6.69, 17.45], [3.57, 4.39, 17.69], [3.57, 0.54, 17.69], [5.36, 2.08, 17.93], [7.14, 0.65, 20.06], [5.33, 6.06, 20.34], [5.36, 2.18, 20.31], [3.59, 3.72, 20.57], [5.44, 2.3, 22.65], [3.5, 7.61, 22.96], [3.58, 3.71, 22.92], [5.23, 5.36, 23.13], [1.13, 1.82, 46.89], [1.84, 4.13, 46.89], [1.84, 4.12, 44.55], [1.13, 1.82, 44.54], [1.13, 1.82, 42.21], [1.84, 4.13, 42.21], [1.84, 4.13, 39.84], [1.13, 1.82, 39.84], [1.13, 1.82, 37.47], [1.84, 4.13, 37.47], [1.84, 4.13, 35.1], [1.13, 1.82, 35.1], [1.13, 1.82, 32.73], [1.84, 4.13, 32.73], [1.84, 4.13, 30.36], [1.13, 1.82, 30.36], [1.1, 1.85, 28.02], [1.86, 4.14, 27.97], [1.9, 4.37, 25.57], [1.03, 1.67, 25.72], [2.55, 6.44, 46.89], [3.27, 1.05, 46.89], [3.27, 1.04, 44.55], [2.56, 6.44, 44.54], [2.55, 6.44, 42.21], [3.27, 1.05, 42.21], [3.27, 1.05, 39.84], [2.55, 6.44, 39.84], [2.55, 6.44, 37.47], [3.27, 1.05, 37.47], [3.27, 1.05, 35.1], [2.55, 6.44, 35.1], [2.55, 6.44, 32.73], [3.27, 1.05, 32.73], [3.27, 1.05, 30.36], [2.55, 6.44, 30.36], [2.61, 6.44, 28.04], [3.28, 1.11, 28.07], [3.21, 1.13, 25.81], [2.64, 6.6, 25.77], [5.41, 0.28, 46.89], [6.12, 2.59, 46.89], [6.13, 2.58, 44.55], [5.41, 0.28, 44.54], [5.41, 0.28, 42.21], [6.13, 2.59, 42.21], [6.13, 2.59, 39.84], [5.41, 0.28, 39.84], [5.41, 0.28, 37.47], [6.13, 2.59, 37.47], [6.13, 2.59, 35.1], [5.41, 0.28, 35.1], [5.41, 0.28, 32.73], [6.13, 2.59, 32.73], [6.13, 2.59, 30.36], [5.41, 0.28, 30.36], [5.4, 7.94, 28.01], [6.07, 2.56, 28.0], [6.08, 2.49, 25.67], [5.42, 0.25, 25.64], [6.84, 4.9, 46.89], [0.41, 7.21, 46.89], [0.41, 7.21, 44.55], [6.84, 4.9, 44.54], [6.84, 4.9, 42.21], [0.41, 7.21, 42.21], [0.41, 7.21, 39.84], [6.84, 4.9, 39.84], [6.84, 4.9, 37.47], [0.41, 7.21, 37.47], [0.41, 7.21, 35.1], [6.84, 4.9, 35.1], [6.84, 4.9, 32.73], [0.41, 7.21, 32.73], [0.41, 7.21, 30.36], [6.84, 4.9, 30.36], [6.84, 4.85, 27.99], [0.4, 7.16, 28.09], [0.44, 7.16, 25.86], [6.86, 4.71, 25.61], [3.98, 3.36, 46.89], [4.7, 5.67, 46.89], [4.7, 5.67, 44.55], [3.98, 3.36, 44.54], [3.98, 3.36, 42.21], [4.7, 5.67, 42.21], [4.7, 5.67, 39.84], [3.98, 3.36, 39.84], [3.98, 3.36, 37.47], [4.7, 5.67, 37.47], [4.7, 5.67, 35.1], [3.98, 3.36, 35.1], [3.98, 3.36, 32.73], [4.7, 5.67, 32.73], [4.7, 5.67, 30.36], [3.98, 3.36, 30.36], [3.98, 3.4, 27.99], [4.73, 5.63, 27.94], [4.81, 5.7, 25.39], [3.89, 3.3, 25.42]], "largest_force_eV_per_A": 0.073}, "notes_on_the_results": {"warnings": ["r²SCAN all but closes CdO's gap, so its edges are less sure."]}, "run_times": ["structure search with the learned potential PET-MAD and D3 (156 atoms): 196 s on 16 vCPUs (AMD EPYC).", "r²SCAN+rVV10 potentials and edges of a bulk crystal in our DFT code, 2 runs (2 to 4 atoms): 6 s each on 16 vCPUs (AMD EPYC, Intel Xeon).", "HSE06 band edges of a bulk crystal in our DFT code (4 atoms): 40 s on 16 vCPUs (AMD EPYC).", "HSE06 band edges of a bulk crystal in our DFT code (2 atoms): 5 s on 16 vCPUs (AMD EPYC).", "r²SCAN+rVV10 relaxation of a slab in our DFT code, 3 runs (56 to 156 atoms): 58 to 825 s each on 16 vCPUs (AMD EPYC).", "r²SCAN+rVV10 single point of a slab in our DFT code, 3 runs (56 to 156 atoms): 33 to 285 s each on 16 vCPUs (AMD EPYC)."]}